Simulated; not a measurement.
{"series": "Rh clusters on bare NiSi(010), in the setting Pnma, whose b is the shortest axis", "what_changes": "the number of atoms", "about": "These values are gathered from the members' own records, and the series may have further members that aren't given here. A pair of members is compared in the methods that have both. The methods disagree on it if two put it in opposite orders, each by more than any stated margin, and it's otherwise too close to tell if one is within that margin. Signs are counted likewise. A percentage is null where the mean size is within the margin. Agreement between methods doesn't show that they're right.", "quantities": [{"quantity": "energy per atom over the bulk metal, in eV", "methods_and_checks": ["Slab DFT in our DFT code, on the lowest flat and heaped clusters that a search with learned potentials and DFT found. Each semilocal method relaxed those, and any hybrid's or VASP's values are single points. A positive binding is a gain. One that breaks or much stretches a bond of the slab counts as reacted, and is used only where no other was found, or where most clusters react. A cluster is heaped if an atom sits on top of others, or stands over 1.2 Å above one and clearly further from the slab, so an upright one counts. Any other is called flat, and can be tilted, puckered or even three-dimensional. Either may be a saddle. This method missed our own marks against measurements. In r²SCAN+rVV10, dimers' binding on metals had a median error of 47% (0.09 eV; always guessing the measured median gives 34%), too strong in 6 of 14, with the right sign in 10 of 11 changes over 0.1 eV. Lone atoms' binding, nearly all on metals, had a median error of 26% (0.53 eV; always guessing the measured median gives 15%), too strong in 21 of 26, with the right sign in 48 of 62 changes over 0.1 eV. Whether the flat cluster of six is the lower gave the observed wetting in 50 of 59 pairs, and wrongly said 'wets' in 9 and 'does not wet' in 0, while guessing that metals alone are wetted gets 50. No nitride, silica or passivated face was among these. The search can miss a form's lowest cluster, and the slab, its mesh or a sheet's cell can be too small. A search of twice the effort from another seed, on 25 random pairs whose surface mostly stays intact, ended over 0.1 eV lower for 8 of 129 structures and as much higher for 1 (by at most 1.2 eV, or 11% of that one's binding against free atoms). It found 6 forms that the first hadn't, and missed 3. With a denser mesh (and a metal one layer thicker) or a wider sheet, the binding per atom of 12 clusters of four against free atoms moved by at most 0.09 eV (2%). Heaped less flat moved by at most 0.11 eV (10% of its mean size), but for one case whose new search missed the lowest heap, by 2.0 eV."], "members": [{"member": "2 atoms", "note": "The surface reacts, and a lower structure may well have been missed.", "r²SCAN+rVV10": -1.01, "RPBE": -1.04}, {"member": "3 atoms", "note": "The surface reacts, and a lower structure may well have been missed.", "r²SCAN+rVV10": -1.02, "RPBE": -1.06}], "agreement": {"margin": 0.04, "RPBE against r²SCAN+rVV10": {"on_each_member's_sign": {"agree": 2, "disagree": 0}, "on_each_pair's_order": {"agree": 0, "disagree": 0, "too_close_to_tell": 1}, "mean_difference": -0.035, "mean_absolute_difference_as_percent_of_the_mean_size": 3.4, "mean_absolute_difference_in_changes_between_members_as_percent_of_their_mean_size": null}}}]}